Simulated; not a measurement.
{"title": "B dissolved in ordered TiTaN₂, between its sites and at its vacancies", "series": ["B in conducting nitrides, at vacancies", "B in conducting nitrides, between the sites", "Light impurities in ordered TiTaN₂, at N vacancies", "Light impurities in ordered TiTaN₂, at Ta vacancies", "Light impurities in ordered TiTaN₂, at Ti vacancies", "Light impurities in ordered TiTaN₂, between the sites"], "method": "Plane-wave PAW DFT in VASP 6.6.1, in a neutral periodic cell of the ideal crystal, of fixed size, with no spin–orbit coupling. The supercells have no spin, though PBEsol tested the guest's main structures for a moment. The learned potentials PET-OMat-S 1.0 and PET-MAD-S 1.6 proposed structures and shaped the optimiser's steps, and give none of the values. r²SCAN relaxed them with quicker settings: a coarse 2×2×2 k-mesh, a smearing of 0.2 eV, a cutoff of 400 eV, and softer PAW datasets, some with fewer semicore shells. Those also gave the guest's force constants, by central differences with the host held still. Its final energies are single points at 500 eV, with the recommended or harder datasets, on a 5×5×5 mesh in the coarse mesh's density (Harris's energy), extrapolated from a smearing of 0.1 eV to none. For those each structure was given any symmetry that it had within 0.1 Å, and stretched to those datasets' lattice, which was relaxed at 800 eV. r²SCAN+rVV10, PBEsol and RPBE gave single points at those structures on the coarse mesh, stretched to each one's own lattice (for r²SCAN+rVV10 only to first order, by the pressure), and take r²SCAN's correction for the mesh and its force constants. Each relaxed its own gases and elements.", "search": "Each potential relaxed the guest from starts all over the crystal and within 2.8 Å of each vacancy, and shook the lowest forms. Forms with a neighbour of another element in the vacancy, and the guest at that neighbour's site, were also sought. r²SCAN screened the unlike low ones by single points, and relaxed the likeliest. A lower form can be missed, and the guest meets no other defect or guest. Twenty random cases were searched again, harder and from another seed but with the same potentials. They gave no lower interstitial, and one trap that was 0.04 eV lower. ", "definitions": "A solution energy is that of putting one guest atom in the crystal, in the lowest form found, and is positive where that costs energy. It's static unless it has the zero-point energies, of the guest and the gas alone. At a vacancy the guest may take the empty site or lie beside it, and the removed atom joins its own pure element (N₂ gas; body-centred cubic Ta; hexagonal close-packed Ti), so those energies are lower in a crystal that is poor in that element, and the sites are not for one equilibrium. A binding energy is that gained when an interstitial guest meets a vacancy that is already there. A solubility is the guests per host atom in equilibrium with 1 bar of each named gas, for an ideal gas and guests that don't meet. Above about −2 it only says how far the guest's activity must fall for the solution to be dilute, and any compound that the guest forms with the host would cap it. Values at a temperature count the guest's own harmonic vibrations and its equivalent places, but not the host's vibrations, expansion, melting or changes of phase, which can be worth a decade or two. A relaxation volume is the defect's swelling of the crystal at a fixed shape: the rise in the cell's pressure times its volume, over the bulk modulus for an even scaling of the perfect crystal. A free crystal's can differ much where the crystal is anisotropic or its atoms shift under pressure, and a small one even in sign. The strain energy is roughly what the even swelling would release, and hasn't been taken off.", "known_errors": "We found no sound measurement for this sort of guest and host, so these values are unchecked. In tests, a still finer mesh moved solution and binding energies by up to 0.07 eV (6%) in eight cases, harder datasets at 600 eV by up to 0.04 eV (1%) in six, and a self-consistent density moved five solution energies by up to 0.03 eV (1%). Seventeen metals' vacancies were within 3% of a second program's. The fine mesh's own correction can be 0.6 eV (20 to 60%), so the other methods, which borrow it, aren't wholly independent. The cell's size wasn't tested. Relaxation volumes come from the coarse mesh, and were up to 12% off for five interstitials, and probably about 20% for copper's vacancy, though one doubtful test gave 50%.", "doubts": ["Some of these results are doubtful; see the notes after them."], "host": {"name": "ordered TiTaN₂", "structure": "rock salt with its two metals in the γ-LiFeO₂ order, as a model of the random alloy", "space_group": "I4_1/amd (141)", "r²SCAN lattice constants, Å": [4.325, 4.325, 8.662], "r²SCAN bulk modulus, under a uniform stretch with no relaxation, GPa": 323, "supercell": "128 sites, about 12 Å or more from their images", "formation energy, eV per atom": {"r²SCAN": -1.48, "r²SCAN+rVV10": -1.56, "PBEsol": -1.53, "RPBE": -1.12}, "r²SCAN mean Bader charges, e": {"Ti": 1.72, "Ta": 2.0, "N": -1.86}}, "forms": {"as an interstitial": {"solution energy, eV": {"from α-rhombohedral B": {"static": {"r²SCAN": 3.34, "r²SCAN+rVV10": 3.44, "PBEsol": 4.03, "RPBE": 3.41}}, "from B₂H₆, leaving H₂": {"static": {"r²SCAN": 3.46, "r²SCAN+rVV10": 3.47, "PBEsol": 4.08, "RPBE": 3.54}, "with zero-point energies": {"r²SCAN": 3.16, "r²SCAN+rVV10": 3.17, "PBEsol": 3.79, "RPBE": 3.25}}}, "agreement": "r²SCAN, r²SCAN+rVV10, PBEsol and RPBE put the static solution energy from α-rhombohedral B from 3.34 to 4.03 eV, a spread of 21% of r²SCAN's value.", "log₁₀ of the solubility in this form": {"under B₂H₆ and H₂": {"100 °C": {"r²SCAN": -39.1, "r²SCAN+rVV10": -39.3, "PBEsol": -47.6, "RPBE": -40.4}, "400 °C": {"r²SCAN": -19.4, "r²SCAN+rVV10": -19.4, "PBEsol": -24.1, "RPBE": -20.1}, "800 °C": {"r²SCAN": -10.1, "r²SCAN+rVV10": -10.1, "PBEsol": -13.1, "RPBE": -10.5}}}, "r²SCAN's lowest form": {"form": "The guest is on a site of N, 0.02 Å from its centre. An atom of N (1.4 Å from the guest) lies off the sites, or shares one.", "guest's nearest atoms' distances, Å": {"N": [1.42]}, "guest's Bader charge, e": -0.53, "guest's Bader volume, Å³": 8.6, "quanta of the guest's vibrations, meV": [73, 82, 124], "relaxation volume, Å³": 13.3, "strain energy of the fixed cell, eV": 0.14, "atoms around the guest (x y z from it, Å)": "N -0.72 -0.88 0.85; Ti 0.00 2.15 -0.08; Ta -0.01 0.04 -2.20; Ta 2.20 0.06 -0.12; Ta -2.27 0.05 -0.10; Ti 0.08 0.18 2.28; Ti 0.07 -2.30 -0.22; N 2.16 -0.01 2.13; N 2.15 -2.17 -0.02; N -0.02 2.22 2.14; N 2.15 2.21 -0.06; N -2.19 2.20 -0.05; N 2.13 -0.05 -2.29; N -0.03 2.22 -2.20; N -2.17 0.03 -2.27; N -0.02 -2.20 -2.25; N -2.35 0.12 2.24; N -2.34 -2.28 -0.18; N 0.12 -2.41 2.33; Ta -1.99 -2.00 1.97"}}, "at the N vacancy": {"lone vacancy's formation energy, eV": {"r²SCAN": 1.75, "r²SCAN+rVV10": 1.96, "PBEsol": 2.63, "RPBE": 1.52}, "solution energy, with the making of the vacancy, eV": {"from α-rhombohedral B": {"static": {"r²SCAN": 1.16, "r²SCAN+rVV10": 1.34, "PBEsol": 1.82, "RPBE": 0.81}}, "from B₂H₆, leaving H₂": {"static": {"r²SCAN": 1.28, "r²SCAN+rVV10": 1.37, "PBEsol": 1.87, "RPBE": 0.95}, "with zero-point energies": {"r²SCAN": 0.98, "r²SCAN+rVV10": 1.07, "PBEsol": 1.58, "RPBE": 0.66}}}, "binding energy, eV": {"static": {"r²SCAN": 3.94, "r²SCAN+rVV10": 4.06, "PBEsol": 4.84, "RPBE": 4.12}, "with zero-point energies": {"r²SCAN": 3.93, "r²SCAN+rVV10": 4.06, "PBEsol": 4.84, "RPBE": 4.12}}, "agreement": "r²SCAN, r²SCAN+rVV10, PBEsol and RPBE put the static binding energy from 3.94 to 4.84 eV, a spread of 23% of r²SCAN's value.", "log₁₀ of the vacancies per host atom that would trap half of the guests": {"100 °C": {"r²SCAN": -52.8, "r²SCAN+rVV10": -54.5, "PBEsol": -65.1, "RPBE": -55.3}, "400 °C": {"r²SCAN": -29.1, "r²SCAN+rVV10": -30.0, "PBEsol": -35.9, "RPBE": -30.5}, "800 °C": {"r²SCAN": -18.1, "r²SCAN+rVV10": -18.7, "PBEsol": -22.4, "RPBE": -19.0}}, "in r²SCAN": {"form": "The guest is on a site of N, 0.01 Å from its centre.", "guest's nearest atoms' distances, Å": {"Ti": [2.1, 2.11, 2.11], "Ta": [2.13, 2.13, 2.16]}, "guest's Bader charge, e": -1.83, "guest's Bader volume, Å³": 11.1, "quanta of the guest's vibrations, meV": [86, 94, 102], "relaxation volume, Å³": 3.9, "strain energy of the fixed cell, eV": 0.01, "atoms around the guest (x y z from it, Å)": "Ti 0.00 0.00 2.10; Ti 0.00 2.11 -0.06; Ti 0.00 -2.11 -0.06; Ta -2.13 0.00 -0.04; Ta 2.13 0.00 -0.04; Ta 0.00 0.00 -2.16; N 0.00 -2.19 2.12; N 0.00 2.19 2.12; N 2.19 0.00 2.16; N -2.19 0.00 2.16; N -2.19 -2.20 -0.05; N 2.19 2.20 -0.05; N 2.19 -2.20 -0.05; N -2.19 2.20 -0.05; N 0.00 2.20 -2.22; N 0.00 -2.20 -2.22; N -2.18 0.00 -2.25; N 2.18 0.00 -2.25"}}, "at the Ta vacancy": {"lone vacancy's formation energy, eV": {"r²SCAN": -0.79, "r²SCAN+rVV10": -0.57, "PBEsol": 0.64, "RPBE": -0.42}, "solution energy, with the making of the vacancy, eV": {"from α-rhombohedral B": {"static": {"r²SCAN": 1.46, "r²SCAN+rVV10": 1.62, "PBEsol": 2.59, "RPBE": 1.75}}, "from B₂H₆, leaving H₂": {"static": {"r²SCAN": 1.58, "r²SCAN+rVV10": 1.65, "PBEsol": 2.64, "RPBE": 1.88}, "with zero-point energies": {"r²SCAN": 1.29, "r²SCAN+rVV10": 1.36, "PBEsol": 2.35, "RPBE": 1.6}}}, "binding energy, eV": {"static": {"r²SCAN": 1.09, "r²SCAN+rVV10": 1.26, "PBEsol": 2.08, "RPBE": 1.24}, "with zero-point energies": {"r²SCAN": 1.08, "r²SCAN+rVV10": 1.25, "PBEsol": 2.07, "RPBE": 1.23}}, "agreement": "r²SCAN, r²SCAN+rVV10, PBEsol and RPBE put the static binding energy from 1.09 to 2.08 eV, a spread of 91% of r²SCAN's value.", "log₁₀ of the vacancies per host atom that would trap half of the guests": {"100 °C": {"r²SCAN": -14.6, "r²SCAN+rVV10": -16.9, "PBEsol": -28.0, "RPBE": -16.7}, "400 °C": {"r²SCAN": -8.1, "r²SCAN+rVV10": -9.3, "PBEsol": -15.5, "RPBE": -9.2}, "800 °C": {"r²SCAN": -5.0, "r²SCAN+rVV10": -5.8, "PBEsol": -9.7, "RPBE": -5.8}}, "the lone vacancy, in r²SCAN": "Its lowest form found isn't the plain one. Site with no atom of its own within 0.7 Å: Ti (3.1 Å from the emptied site). An atom of Ti (0.1 Å from the emptied site) stands on a site of Ta.", "in r²SCAN": {"form": "The guest lies 0.91 Å from the nearest site, which is one of Ti. Sites with no atom of their own within 0.7 Å: Ti (0.9 Å from the guest), N (2.1 Å from the guest). An atom of Ti (3.0 Å from the guest) stands on a site of Ta. An atom of N (1.4 Å from the guest) lies off the sites, or shares one.", "guest's nearest atoms' distances, Å": {"N": [1.44, 1.5, 1.5]}, "guest's Bader charge, e": 2.14, "guest's Bader volume, Å³": 2.2, "quanta of the guest's vibrations, meV": [71, 105, 119], "relaxation volume, Å³": -1.1, "strain energy of the fixed cell, eV": 0.0, "atoms around the guest (x y z from it, Å)": "N 1.15 -0.60 0.62; N -0.31 -0.49 -1.38; N -0.34 1.36 0.54; Ti -0.35 1.74 -1.68; Ta 1.98 -0.62 -1.43; Ta 1.97 1.44 0.63; N -2.48 -0.59 0.63; N 1.84 1.57 -1.56; N -0.30 -0.62 2.86; N -0.30 -2.89 0.63; Ti -2.51 -0.63 -1.49; Ta -2.56 1.49 0.59; Ti -0.35 -2.77 -1.45; Ta -0.29 1.45 2.86; Ti 1.86 -0.62 2.61; Ta 1.87 -2.61 0.63; N -2.45 1.54 -1.56"}}, "at the Ti vacancy": {"lone vacancy's formation energy, eV": {"r²SCAN": 0.96, "r²SCAN+rVV10": 1.18, "PBEsol": 2.03, "RPBE": 1.03}, "solution energy, with the making of the vacancy, eV": {"from α-rhombohedral B": {"static": {"r²SCAN": 3.17, "r²SCAN+rVV10": 3.3, "PBEsol": 4.3, "RPBE": 3.44}}, "from B₂H₆, leaving H₂": {"static": {"r²SCAN": 3.3, "r²SCAN+rVV10": 3.34, "PBEsol": 4.36, "RPBE": 3.58}, "with zero-point energies": {"r²SCAN": 2.98, "r²SCAN+rVV10": 3.02, "PBEsol": 4.05, "RPBE": 3.28}}}, "binding energy, eV": {"static": {"r²SCAN": 1.13, "r²SCAN+rVV10": 1.32, "PBEsol": 1.75, "RPBE": 1.0}, "with zero-point energies": {"r²SCAN": 1.14, "r²SCAN+rVV10": 1.33, "PBEsol": 1.76, "RPBE": 1.01}}, "agreement": "r²SCAN, r²SCAN+rVV10, PBEsol and RPBE put the static binding energy from 1.00 to 1.75 eV, a spread of 66% of r²SCAN's value.", "log₁₀ of the vacancies per host atom that would trap half of the guests": {"100 °C": {"r²SCAN": -15.8, "r²SCAN+rVV10": -18.3, "PBEsol": -24.2, "RPBE": -14.0}, "400 °C": {"r²SCAN": -8.9, "r²SCAN+rVV10": -10.3, "PBEsol": -13.6, "RPBE": -7.9}, "800 °C": {"r²SCAN": -5.7, "r²SCAN+rVV10": -6.6, "PBEsol": -8.7, "RPBE": -5.1}}, "in r²SCAN": {"form": "The guest is on a site of Ti, 0.63 Å from its centre. Sites with no atom of their own within 0.7 Å: N (2.2 Å from the guest), N (2.2 Å from the guest). An atom of N (1.5 Å from the guest) lies off the sites, or shares one. An atom of N (1.5 Å from the guest) lies off the sites, or shares one.", "guest's nearest atoms' distances, Å": {"N": [1.5, 1.5, 1.68, 1.69]}, "guest's Bader charge, e": 2.21, "guest's Bader volume, Å³": 1.7, "quanta of the guest's vibrations, meV": [56, 85, 115], "relaxation volume, Å³": -0.8, "strain energy of the fixed cell, eV": 0.0, "atoms around the guest (x y z from it, Å)": "N 0.41 0.41 1.39; N 0.41 0.41 -1.38; N -1.64 0.35 0.01; N 0.37 -1.65 0.00; Ta -1.82 -1.87 0.03; Ti -1.55 0.46 -2.22; Ti 0.45 -1.55 2.24; Ta 0.44 -1.56 -2.24; Ta -1.56 0.46 2.24; N 2.75 0.45 -0.02; N 0.45 2.76 0.02; Ta -1.66 2.65 -0.02; Ta 2.66 -1.64 0.01; N -1.72 -1.71 -2.16; Ti 0.46 2.41 2.14; Ta 2.42 0.45 2.14; N -1.71 -1.69 2.20; Ti 2.42 0.45 -2.14; Ta 0.46 2.42 -2.14"}}}, "notes_on_the_results": {"doubts": ["In r²SCAN, vacancies of all its elements, in the crystal's own proportions, cost only -0.56 eV each. So the real crystal is probably full of them, and the ideal one may describe it poorly."]}, "run_times": ["a perfect crystal, relaxed in r²SCAN in VASP, 5 runs (1 to 12 atoms): 60 to 2,772 s each on 32 vCPUs (AMD EPYC, Intel Xeon).", "a perfect crystal, relaxed in PBEsol in VASP, 4 runs (1 to 12 atoms): 65 to 1,221 s each on 32 vCPUs (AMD EPYC, Intel Xeon).", "a perfect crystal, relaxed in RPBE in VASP, 4 runs (1 to 12 atoms): 53 to 1,261 s each on 32 vCPUs (AMD EPYC).", "a perfect crystal, relaxed in r²SCAN+rVV10 in VASP, 4 runs (1 to 12 atoms): 73 to 1,289 s each on 32 vCPUs (AMD EPYC, Intel Xeon).", "a reference gas, relaxed in r²SCAN in VASP, with its vibrations, 3 runs (2 to 8 atoms): 197 to 926 s each on 16 vCPUs (AMD EPYC).", "a reference gas, relaxed in PBEsol in VASP, with its vibrations, 3 runs (2 to 8 atoms): 131 to 347 s each on 16 vCPUs (AMD EPYC).", "a reference gas, relaxed in RPBE in VASP, with its vibrations, 3 runs (2 to 8 atoms): 90 to 338 s each on 16 vCPUs (AMD EPYC).", "a reference gas, relaxed in r²SCAN+rVV10 in VASP, with its vibrations, 3 runs (2 to 8 atoms): 550 to 2,376 s each on 16 vCPUs (AMD EPYC).", "single points in r²SCAN and r²SCAN+rVV10 in VASP, with Bader charges by critic2, and r²SCAN's levels on the fine mesh, 11 runs (127 to 129 atoms): 4,328 to 15,444 s each on 32 vCPUs (AMD EPYC, Intel Xeon).", "a PBEsol single point in VASP, on the coarse mesh, 11 runs (127 to 129 atoms): 917 to 1,522 s each on 16 vCPUs (AMD EPYC, Intel Xeon).", "a RPBE single point in VASP, on the coarse mesh, 11 runs (127 to 129 atoms): 801 to 1,682 s each on 16 vCPUs (AMD EPYC, Intel Xeon).", "a search for forms and paths with the learned potential PET-OMat-S 1.0, which only proposes structures (129 atoms): 3,410 s on 8 vCPUs (AMD EPYC).", "a search for forms and paths with the learned potential PET-MAD-S 1.6, which only proposes structures (129 atoms): 8,871 s on 8 vCPUs (AMD EPYC).", "the choice of the next runs, with any further paths from the learned potential PET-OMat-S 1.0, 7 runs: 4 to 281 s each on 4 vCPUs (AMD EPYC, Intel Xeon).", "a r²SCAN single point in VASP, to screen a proposed structure, 113 runs (127 to 129 atoms): 676 to 1,782 s each on 16 vCPUs (AMD EPYC, Intel Xeon).", "a r²SCAN relaxation in VASP, with the guest's force constants, 13 runs (128 to 129 atoms): 2,837 to 15,809 s each on 32 vCPUs (AMD EPYC, Intel Xeon).", "a r²SCAN search for a saddle in VASP, with the guest's force constants and a descent to its ends, 13 runs (129 atoms): 1,253 to 27,805 s each on 32 vCPUs (AMD EPYC, Intel Xeon).", "a r²SCAN search for a saddle in VASP, from an elastic band, with the guest's force constants and a descent to its ends (129 atoms): 22,617 s on 32 vCPUs (Intel Xeon).", "the choice of the next runs, with any further paths from the learned potential PET-OMat-S 1.0, 8 runs: 3 to 166 s each on 16 vCPUs (AMD EPYC 9755, Intel Xeon 6975P-C, Intel Xeon Platinum 8488C).", "a learned potential's force constants, which shape the optimiser's steps, 8 runs (129 atoms): 30 to 69 s each on 16 vCPUs (AMD EPYC 9755, Intel Xeon 6975P-C, Intel Xeon Platinum 8488C).", "PBEsol single points in VASP, with and without spin, 5 runs (128 to 129 atoms): 1,909 to 2,343 s each on 16 vCPUs (AMD EPYC, Intel Xeon).", "a search for single sites' forms with the learned potential PET-MAD-S 1.6, which only proposes structures, 3 runs (127 atoms): 771 to 853 s each on 4 vCPUs (AMD EPYC).", "a search for single sites' forms with the learned potential PET-OMat-S 1.0, which only proposes structures, 6 runs (127 atoms): 65 to 611 s each on 4 vCPUs (AMD EPYC, Intel Xeon).", "a r²SCAN relaxation in VASP, 6 runs (127 atoms): 3,758 to 7,790 s each on 32 vCPUs (AMD EPYC, Intel Xeon).", "a search for the guest's forms at a vacancy with the learned potential PET-OMat-S 1.0, which only proposes structures, 6 runs (128 atoms): 143 to 369 s each on 8 vCPUs (AMD EPYC, Intel Xeon).", "a search for the guest's forms at a vacancy with the learned potential PET-MAD-S 1.6, which only proposes structures, 3 runs (128 atoms): 204 to 525 s each on 8 vCPUs (AMD EPYC, Intel Xeon)."]}